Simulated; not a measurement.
{"material": "amorphous Ge₁₄As₇S₆₀.₈Se₁₈.₂", "family": "chalcogenide glasses", "design": {"Ge": 14, "As": 7, "Sb": 0, "Si": 0, "Ga": 0, "chalcogens": {"S": 77, "Se": 23}}, "nominal_atomic_percent": {"Ge": 14, "As": 7, "S": 60.83, "Se": 18.17}, "method": "One small cell of this glass, which a learned potential quenched from the melt. r²SCAN-D3 in the DFT code relaxed the atoms without spin, in a cell whose volume the potential had set, and HSE06 was run on the result. A gap lies between a cell's highest filled and lowest empty levels at Γ. The gap without tail states leaves about four orbitals per hundred atoms out of each band. The formation energy is from the elements' crystals, with no correction. The quench is many orders of magnitude faster than any real melt's, and the glass has no hydrogen or pores, so a deposited film may be denser or lighter. This composition may crystallise or unmix when it is really melted. In tests r²SCAN-D3 lowered the potential's resting cells by 20 to 75 meV/atom, so the potential's structures are approximate.", "check_against_measurements": "None of these values has been checked against measurements.", "atoms_in_the_cell": {"As": 6, "Ge": 11, "S": 48, "Se": 14}, "shows_crystalline_order": false, "formation_energy_ev_per_atom": -0.1, "r2scan_gap_ev": 1.778, "r2scan_gap_without_tail_states_ev": 2.346, "hse06_gap_ev": 2.436, "hse06_gap_without_tail_states_ev": 3.043, "relaxation": {"converged": true, "steps": 30, "energy_change_ev": -2.727, "largest_force_left_ev_per_angstrom": 0.042}, "structure_from_the_learned_potential": {"cubic_cell_side_angstrom": 13.27, "positions_angstrom": {"As": [[10.055, 9.501, 11.213], [2.42, 13.165, 12.634], [7.327, 11.387, 12.357], [6.057, 3.713, 9.707], [4.292, 9.455, 4.136], [12.384, 0.42, 8.335]], "Ge": [[13.14, 6.341, 5.913], [7.203, 8.771, 9.405], [4.68, 3.149, 4.147], [10.218, 2.879, 9.612], [0.648, 8.86, 3.259], [3.218, 2.101, 8.518], [13.226, 3.722, 8.336], [7.304, 1.725, 3.52], [8.527, 12.42, 1.719], [2.95, 10.992, 1.487], [10.412, 6.85, 4.449]], "S": [[1.12, 6.849, 4.118], [6.783, 8.273, 11.573], [4.412, 0.639, 9.753], [6.474, 2.653, 5.402], [13.159, 4.73, 0.324], [7.222, 6.28, 11.583], [3.722, 9.03, 10.293], [2.663, 2.6, 4.981], [0.036, 2.021, 1.961], [7.879, 12.86, 3.812], [4.392, 5.37, 3.804], [11.387, 5.083, 5.374], [1.625, 5.772, 0.489], [3.114, 4.365, 0.899], [9.223, 2.773, 2.922], [4.094, 10.649, 9.125], [9.396, 8.944, 9.12], [5.423, 5.355, 11.174], [7.758, 9.559, 4.552], [1.227, 5.261, 7.326], [4.353, 3.986, 8.206], [11.094, 7.254, 2.319], [2.745, 9.936, 5.758], [4.508, 5.603, 1.775], [11.514, 4.698, 9.401], [4.409, 11.473, 3.104], [3.107, 7.524, 9.057], [10.713, 12.789, 1.287], [6.018, 9.904, 5.563], [1.34, 12.517, 1.272], [8.229, 6.307, 4.46], [9.344, 11.659, 11.318], [12.361, 2.212, 6.926], [11.844, 9.168, 2.405], [8.798, 3.215, 11.321], [10.748, 8.694, 5.736], [12.344, 8.183, 6.943], [3.929, 11.457, 12.811], [9.878, 2.582, 12.984], [7.272, 0.151, 0.156], [12.131, 9.892, 10.382], [8.777, 3.641, 1.124], [1.089, 12.273, 10.996], [2.185, 8.902, 1.607], [10.649, 12.58, 7.264], [11.38, 1.094, 10.247], [7.503, 7.888, 3.381], [12.755, 4.013, 2.213]], "Se": [[13.174, 10.771, 12.107], [8.854, 2.507, 7.715], [5.173, 2.047, 11.244], [2.943, 0.961, 6.414], [1.335, 2.583, 9.894], [6.551, 6.992, 7.975], [4.441, 7.715, 7.273], [6.285, 10.94, 8.959], [0.977, 10.729, 4.701], [7.999, 10.202, 1.1], [12.45, 1.179, 3.847], [5.398, 2.051, 2.17], [11.707, 12.305, 3.193], [8.747, 0.141, 7.934]]}}, "structure_relaxed_by_dft": {"cubic_cell_side_angstrom": 13.27, "positions_angstrom": {"As": [[10.178, 9.503, 11.498], [2.216, 13.162, 12.627], [7.438, 11.798, 12.065], [6.098, 4.221, 9.879], [4.321, 9.441, 4.091], [12.105, 0.514, 8.613]], "Ge": [[0.067, 6.279, 5.955], [7.318, 8.721, 9.5], [4.399, 2.541, 3.914], [10.557, 3.454, 9.898], [0.599, 8.873, 3.224], [3.73, 1.92, 8.566], [0.39, 3.701, 8.447], [7.168, 1.71, 3.051], [8.739, 12.46, 1.504], [2.881, 11.112, 1.572], [10.502, 6.791, 4.566]], "S": [[1.156, 6.884, 4.073], [6.12, 8.68, 11.407], [5.052, 0.741, 9.94], [6.391, 2.628, 4.935], [12.79, 2.893, 0.43], [6.457, 6.764, 12.097], [3.549, 10.379, 9.463], [2.733, 1.692, 5.169], [13.234, 2.139, 3.597], [8.097, 13.022, 3.575], [3.195, 4.406, 3.52], [11.541, 5.049, 5.442], [0.873, 4.247, 13.006], [2.765, 3.59, 0.301], [8.994, 2.737, 2.257], [4.822, 10.883, 8.061], [9.451, 8.185, 9.737], [4.966, 5.523, 11.449], [7.587, 9.382, 3.954], [1.553, 5.118, 7.137], [4.792, 3.808, 8.041], [11.072, 7.05, 2.389], [2.736, 9.801, 5.752], [3.606, 4.94, 1.578], [12.219, 4.927, 9.653], [4.377, 11.48, 3.164], [3.243, 8.146, 9.243], [10.976, 12.465, 1.286], [6.178, 9.747, 5.404], [1.355, 12.711, 1.432], [8.343, 6.237, 4.776], [9.464, 11.551, 10.948], [12.588, 2.251, 7.177], [11.824, 8.933, 2.204], [9.023, 4.33, 11.283], [11.237, 8.678, 5.601], [12.444, 7.959, 7.114], [3.778, 11.504, 12.833], [9.729, 4.974, 13.157], [7.954, 0.483, 13.146], [12.167, 9.575, 10.335], [8.371, 4.508, 1.279], [0.72, 12.318, 11.181], [2.155, 8.981, 1.576], [10.157, 13.219, 7.5], [11.343, 1.461, 10.508], [7.468, 7.431, 3.349], [12.366, 3.509, 2.365]], "Se": [[0.439, 10.15, 11.757], [9.11, 3.313, 7.999], [5.384, 2.405, 11.351], [3.572, 0.401, 6.729], [1.851, 2.54, 9.912], [6.596, 6.932, 8.141], [4.349, 7.608, 7.545], [6.998, 10.956, 8.745], [1.089, 10.75, 4.643], [7.743, 10.441, 0.764], [11.588, 0.888, 4.404], [5.131, 1.59, 1.861], [11.59, 12.057, 3.357], [8.523, 1.083, 8.417]]}}, "run_times": ["a learned potential's quench at 0.5 K/ps in LAMMPS, 4 melts to a run, 4 runs (398 to 401 atoms): 4,049 to 5,259 s each on 4 vCPUs (AMD EPYC, Intel Xeon).", "a learned potential's quench of 6 small cells in LAMMPS (79 atoms): 228 s on 4 vCPUs (AMD EPYC).", "r²SCAN-D3 relaxation, 6 runs (79 to 81 atoms): 134 to 504 s each on 16 vCPUs (AMD EPYC, Intel Xeon).", "r²SCAN-D3 single point, 6 runs (79 to 81 atoms): 6 to 13 s each on 16 vCPUs (AMD EPYC, Intel Xeon).", "HSE06 single point, 5 runs (79 to 81 atoms): 17 to 33 s each on 16 vCPUs (AMD EPYC, Intel Xeon).", "HSE06 single point (81 atoms): 470 s on 16 vCPUs (Intel Xeon)."]}